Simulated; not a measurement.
{"material": "Fddd TiGe₂(111) on P4/nmm LaSF(001)", "family": "metals on semiconductors and insulators", "design": {"substrate": "LaSF", "film": "TiGe2", "fit": 1}, "method": "One abrupt interface between two stoichiometric slabs in vacuum, at 0 K, with the film strained to the substrate. Indices are on the axes of each space group's standard setting. Each crystal was relaxed beforehand in r²SCAN+rVV10 in VASP. The learned potential PET-MAD ranked its faces and endings, and with D3 chose the arrangement, and but for magnetic metals and some other magnets set the film's thinning and inner displacements and each slab's far face, which DFT holds as they are. r²SCAN+rVV10 in our DFT code (PAW, 480 eV, dipole correction) relaxed up to 6 Å on each side of the interface, and the same atoms of each slab alone, for up to three pairs of endings. The values are those of the pair with the highest work of separation less the cost of its two cuts, which is the potential's less what the bare slabs gain in DFT. Band edges are those of the unstrained bulk crystals in HSE06, plus any spin–orbit shift from r²SCAN in VASP, lined up by the atoms' potentials in each slab's middle, and followed to the interface along any field there.", "check_against_measurements": {"summary": "The barriers were compared with published measurements on 249 pairs, whatever face was measured and with a pair's two barriers related by its measured gap, and were 0.45 eV off for electrons and 0.53 for holes (root mean square), with the largest misses on wide gaps. Their differences between two substrates under one metal beat predicting none, though for electrons only narrowly without the gaps of over 5 eV, but those between two metals on one substrate didn't: they were 0.44 eV off against 0.38, though 70% of those measured at 0.2 eV or more had the right sign. The works were compared with those of 62 pairs, mostly from liquid drops on ceramics or glass and then raised by 28% (the median by which the solid metals' calculated surface energies exceed their liquids' measured surface tensions), and were 0.76 J/m² too high on average, most of all on nitrides, SiC and diamond, and their differences were worse than predicting none (1.04 against 0.54 J/m²). The dipole is unchecked. Where two metals' barriers were calculated to differ by 0.65 eV or more, the measured difference was typically a third of that, so a ranking of metals is the calculation's, and may not hold in real contacts. The 25 electron barriers that were calculated at 0.6 eV or less, with 1.5 eV or more for holes, were 0.5 eV too low on average. About a fifth of the library was added after this comparison: most of its magnets, ordered alloys and semimetals, every crystal of over 24 atoms, and those with Pr, Nd or a noble gas. Eleven electron barriers with those metals, seven of them Cr's, were then 0.77 eV off, or 0.43 without Cr on BN, which was 2.2 eV too low. Three more were stopped unfinished.", "properties": {"electron barrier": {"bar": "missed, with an error in a change of substrate of 0.63 eV, against a bar of 0.40 and 1.31 for predicting no change", "least_change_taken_as_resolved": "0.65 eV"}, "hole barrier": {"bar": "missed, with an error in a change of substrate of 0.80 eV, against a bar of 0.40 and 1.71 for predicting no change", "least_change_taken_as_resolved": "0.8 eV"}}, "failed": {"a barrier's change between two metals on one substrate": "an error of 0.44 eV, against a bar of 0.40 and 0.38 for predicting no change", "work of separation": "an error in a change of 1.04 J/m², against a bar of 0.45 and 0.54 for predicting no change"}}, "known_limit": "Against measurements of liquid metals on crystals with a gap, this method's works of separation did worse than predicting no change. They are those of ideal, clean faces, and can be many times the measured ones, above all on diamond, SiC and nitrides.", "warnings": ["Nothing tests how far the two crystals would react in time, or whether this interface could be grown. Other faces, endings or oxygen contents can give very different values."], "caution": "Some of these results are doubtful; see the notes after them.", "substrate": {"formula": "LaSF", "space_group": "P4/nmm", "lattice_lengths_A": [4.039, 4.039, 6.932], "face": "(001)", "cells_in_the_ending": 1, "outer_planes_before_relaxing": "S, La at 0.8 Å, F₂ at 2.4 Å", "on_the_relaxed_bare_face": "each element's outermost atom lies at a depth of 0.0 Å for S, 0.9 Å for La and 2.5 Å for F", "hse06_gap_eV": 2.35, "r2scan_rvv10_gap_without_spin_orbit_coupling_eV": 1.82, "spin_orbit_coupling_included": true, "bare_ionisation_energy_eV": 7.01, "bare_electron_affinity_eV": 4.66}, "film": {"formula": "TiGe2", "space_group": "Fddd", "lattice_lengths_A": [5.016, 8.589, 8.74], "face": "(111)", "cells_in_the_ending": 1, "outer_planes_before_relaxing": "Ge, Ge at 1.0 Å, Ti at 1.3 Å, Ti at 2.3 Å", "on_the_relaxed_bare_face": "each element's outermost atom lies at a depth of 0.0 Å for Ge and 1.1 Å for Ti", "note": "The lattice lengths are the unstrained crystal's, and the bare levels the strained film's.", "bare_work_function_eV": 4.46}, "fit": "4 cells of TiGe₂(111) on 6 of LaSF(001), with [2-1-1] along [100], in 97.9 Å² and 180 atoms; the film is strained by +2.2% and −1.3% in the plane and +0.3% along its normal", "values": {"electron_barrier_eV": -0.0, "hole_barrier_eV": 2.36, "work_of_separation_J_per_m2": 0.51, "shortest_distance_across_A": 2.46, "interface_dipole_eV": -0.19}, "standard_errors": {"electron_barrier_eV": 0.2, "hole_barrier_eV": 0.2, "interface_dipole_eV": 0.2}, "definitions": {"electron_barrier_eV": "The substrate's conduction edge less the Fermi level.", "hole_barrier_eV": "The Fermi level less the substrate's valence edge.", "work_of_separation_J_per_m2": "The energy to part the interface into two relaxed slabs, with the film still strained.", "shortest_distance_across_A": "The shortest distance between an atom of the substrate and one of the film.", "interface_dipole_eV": "How far joining raises the film's levels against the substrate's, from where a common vacuum level puts them.", "standard_errors": "Rough allowances for tied endings, a field in a slab, charge in r²SCAN's bands or a semimetal's gap on the k-mesh. They aren't statistical, and leave out the method's own error."}, "search": ["the learned potential PET-MAD, with D3's dispersion, relaxed 32 placings, and has a work of separation of 0.68 J/m² for this one", "LaSF ends, before relaxing and in one cell of its face, in S, La at 0.8 Å, F₂ at 2.4 Å", "TiGe₂ ends, before relaxing and in one cell of its face, in Ge, Ge at 1.0 Å, Ti at 1.3 Å, Ti at 2.3 Å"], "other_endings": [], "bonding": "shortest distance across 2.46 Å (Ge–S, the film's atom first); contacts within 1.17 times their covalent radii and 0.7 Å of both atoms' shortest: Ge–S 1.0 per nm² at 2.46 Å, Ti–S 3.1 per nm² at 2.67–2.88 Å, Ge–La 6.1 per nm² at 3.02–3.65 Å", "structure": {"cell_A": [[8.077, 0.0, 0.0], [0.0, 12.116, 0.0], [0.0, 0.0, 44.8]], "symbols": "S La F F La S S La F F La S S La F F La S S La F F La S S La F F La S S La F F La S S La F F La S S La F F La S S La F F La S S La F F La S S La F F La S S La F F La S S La F F La S S La F F La S S La F F La S S La F F La S S La F F La S S La F F La S Ge Ge Ti Ti Ge Ge Ge Ge Ti Ti Ge Ge Ge Ge Ti Ti Ge Ge Ge Ge Ti Ti Ge Ge Ge Ge Ti Ti Ge Ge Ge Ge Ti Ti Ge Ge Ge Ge Ti Ti Ge Ge Ge Ge Ti Ti Ge Ge Ge Ge Ti Ti Ge Ge Ge Ge Ti Ti Ge Ge Ge Ge Ti Ti Ge Ge Ge Ge Ti Ti Ge Ge", "substrate_atoms": 108, "positions_from_the_learned_potential_A": [[2.02, 0.0, 6.58], [0.0, 2.01, 7.48], [0.01, 12.11, 9.09], [2.02, 2.02, 9.09], [2.02, 12.11, 10.7], [0.0, 2.02, 11.52], [2.02, 0.0, 13.63], [0.0, 2.02, 14.45], [0.0, 0.0, 16.04], [2.02, 2.02, 16.04], [2.02, 0.0, 17.63], [0.0, 2.02, 18.45], [2.02, 0.0, 20.56], [8.07, 2.02, 21.34], [0.01, 0.03, 22.98], [1.99, 2.01, 23.0], [2.01, 0.03, 24.57], [8.0, 2.0, 25.56], [2.02, 4.04, 6.58], [0.0, 6.05, 7.48], [0.01, 4.03, 9.09], [2.02, 6.05, 9.09], [2.02, 4.04, 10.7], [0.0, 6.06, 11.52], [2.02, 4.04, 13.63], [0.0, 6.06, 14.45], [0.0, 4.04, 16.04], [2.02, 6.06, 16.04], [2.02, 4.04, 17.63], [0.0, 6.06, 18.45], [2.02, 4.04, 20.56], [0.01, 6.05, 21.36], [8.07, 4.02, 23.01], [2.07, 6.07, 23.02], [2.02, 4.03, 24.51], [8.07, 6.08, 25.43], [2.02, 8.08, 6.58], [0.0, 10.09, 7.48], [0.01, 8.07, 9.09], [2.02, 10.09, 9.09], [2.02, 8.08, 10.7], [0.0, 10.1, 11.52], [2.02, 8.08, 13.63], [0.0, 10.1, 14.45], [0.0, 8.08, 16.04], [2.02, 10.1, 16.04], [2.02, 8.08, 17.63], [0.0, 10.1, 18.45], [2.02, 8.08, 20.56], [0.02, 10.1, 21.36], [0.04, 8.07, 22.98], [2.06, 10.08, 23.0], [2.03, 8.07, 24.66], [8.06, 10.14, 25.31], [6.06, 0.0, 6.58], [4.04, 2.01, 7.48], [4.04, 12.11, 9.09], [6.06, 2.02, 9.09], [6.06, 12.11, 10.7], [4.04, 2.02, 11.52], [6.06, 0.0, 13.63], [4.04, 2.02, 14.45], [4.04, 0.0, 16.04], [6.06, 2.02, 16.04], [6.06, 0.0, 17.63], [4.04, 2.02, 18.45], [6.06, 0.0, 20.56], [4.04, 2.02, 21.36], [4.02, 12.11, 22.97], [6.07, 2.03, 22.98], [6.03, 0.03, 24.53], [4.04, 2.02, 25.4], [6.06, 4.04, 6.58], [4.04, 6.05, 7.48], [4.04, 4.03, 9.09], [6.06, 6.05, 9.09], [6.06, 4.04, 10.7], [4.04, 6.06, 11.52], [6.06, 4.04, 13.63], [4.04, 6.06, 14.45], [4.04, 4.04, 16.04], [6.06, 6.06, 16.04], [6.06, 4.04, 17.63], [4.04, 6.06, 18.45], [6.06, 4.04, 20.56], [4.04, 6.05, 21.34], [4.06, 4.06, 23.0], [6.01, 6.04, 23.02], [6.05, 4.03, 24.64], [3.99, 5.89, 25.67], [6.06, 8.08, 6.58], [4.04, 10.09, 7.48], [4.04, 8.07, 9.09], [6.06, 10.09, 9.09], [6.06, 8.08, 10.7], [4.04, 10.1, 11.52], [6.06, 8.08, 13.63], [4.04, 10.1, 14.45], [4.04, 8.08, 16.04], [6.06, 10.1, 16.04], [6.06, 8.08, 17.63], [4.04, 10.1, 18.45], [6.06, 8.08, 20.56], [4.03, 10.1, 21.35], [4.03, 8.05, 23.1], [6.02, 10.08, 23.0], [6.08, 8.05, 24.48], [3.96, 10.25, 25.57], [0.49, 0.75, 38.22], [0.35, 3.33, 37.61], [2.68, 2.16, 37.17], [1.96, 11.22, 36.3], [0.32, 1.14, 35.78], [3.54, 1.07, 35.0], [1.96, 3.15, 34.63], [1.14, 0.08, 33.61], [7.56, 2.1, 33.34], [2.69, 2.07, 32.32], [1.06, 4.06, 31.98], [0.27, 1.1, 31.05], [2.64, 0.08, 30.51], [1.86, 3.01, 29.6], [4.24, 2.04, 29.51], [7.56, 2.13, 28.19], [1.66, 0.68, 28.0], [1.23, 4.28, 27.45], [0.49, 6.81, 38.22], [0.35, 9.39, 37.61], [2.68, 8.22, 37.17], [1.96, 5.16, 36.3], [0.32, 7.2, 35.78], [3.54, 7.13, 35.0], [1.96, 9.21, 34.63], [1.14, 6.14, 33.61], [7.56, 8.16, 33.34], [2.72, 8.15, 32.37], [1.04, 10.13, 32.07], [0.15, 7.12, 31.13], [2.6, 6.13, 30.66], [1.86, 9.1, 29.88], [4.19, 8.11, 29.63], [7.49, 8.19, 28.66], [1.62, 6.99, 28.12], [1.16, 9.67, 27.41], [4.53, 3.78, 38.22], [4.39, 6.36, 37.61], [6.72, 5.19, 37.17], [6.0, 2.13, 36.3], [4.36, 4.17, 35.78], [7.58, 4.1, 35.0], [6.0, 6.18, 34.63], [5.18, 3.11, 33.61], [3.53, 5.13, 33.34], [6.76, 5.1, 32.36], [5.09, 7.05, 31.98], [4.19, 4.08, 31.06], [6.63, 3.18, 30.54], [5.87, 6.13, 29.41], [0.17, 5.1, 29.59], [3.51, 5.29, 28.26], [5.69, 3.87, 28.01], [5.11, 8.01, 27.36], [4.53, 9.84, 38.22], [4.39, 0.3, 37.61], [6.72, 11.25, 37.17], [6.0, 8.19, 36.3], [4.36, 10.23, 35.78], [7.58, 10.16, 35.0], [6.0, 0.12, 34.63], [5.18, 9.17, 33.61], [3.53, 11.19, 33.34], [6.77, 11.22, 32.38], [5.03, 1.03, 32.07], [4.2, 10.2, 31.06], [6.62, 9.16, 30.84], [6.09, 0.27, 29.87], [0.16, 11.05, 29.56], [3.38, 10.92, 28.18], [5.9, 10.24, 28.39], [5.21, 0.78, 27.42]], "relaxed_positions_A": [[2.02, 0.0, 6.58], [0.0, 2.01, 7.48], [0.01, 12.11, 9.09], [2.02, 2.02, 9.09], [2.02, 12.11, 10.7], [0.0, 2.02, 11.52], [2.02, 0.0, 13.63], [0.0, 2.02, 14.45], [0.0, 0.0, 16.04], [2.02, 2.02, 16.04], [2.02, 0.0, 17.63], [0.0, 2.02, 18.45], [2.02, 0.0, 20.56], [8.07, 2.02, 21.36], [0.02, 0.03, 22.97], [1.99, 2.0, 22.99], [2.04, 0.01, 24.58], [8.03, 1.99, 25.54], [2.02, 4.04, 6.58], [0.0, 6.05, 7.48], [0.01, 4.03, 9.09], [2.02, 6.05, 9.09], [2.02, 4.04, 10.7], [0.0, 6.06, 11.52], [2.02, 4.04, 13.63], [0.0, 6.06, 14.45], [0.0, 4.04, 16.04], [2.02, 6.06, 16.04], [2.02, 4.04, 17.63], [0.0, 6.06, 18.45], [2.02, 4.04, 20.56], [0.0, 6.06, 21.4], [8.06, 4.0, 22.97], [2.07, 6.08, 22.98], [2.01, 4.03, 24.5], [8.07, 6.07, 25.37], [2.02, 8.08, 6.58], [0.0, 10.09, 7.48], [0.01, 8.07, 9.09], [2.02, 10.09, 9.09], [2.02, 8.08, 10.7], [0.0, 10.1, 11.52], [2.02, 8.08, 13.63], [0.0, 10.1, 14.45], [0.0, 8.08, 16.04], [2.02, 10.1, 16.04], [2.02, 8.08, 17.63], [0.0, 10.1, 18.45], [2.02, 8.08, 20.56], [0.02, 10.1, 21.39], [0.04, 8.08, 22.96], [2.06, 10.08, 22.98], [2.04, 8.05, 24.65], [8.07, 10.13, 25.29], [6.06, 0.0, 6.58], [4.04, 2.01, 7.48], [4.04, 12.11, 9.09], [6.06, 2.02, 9.09], [6.06, 12.11, 10.7], [4.04, 2.02, 11.52], [6.06, 0.0, 13.63], [4.04, 2.02, 14.45], [4.04, 0.0, 16.04], [6.06, 2.02, 16.04], [6.06, 0.0, 17.63], [4.04, 2.02, 18.45], [6.06, 0.0, 20.56], [4.04, 2.02, 21.38], [4.03, 12.11, 22.95], [6.08, 2.04, 22.96], [6.04, 0.04, 24.51], [4.05, 2.04, 25.37], [6.06, 4.04, 6.58], [4.04, 6.05, 7.48], [4.04, 4.03, 9.09], [6.06, 6.05, 9.09], [6.06, 4.04, 10.7], [4.04, 6.06, 11.52], [6.06, 4.04, 13.63], [4.04, 6.06, 14.45], [4.04, 4.04, 16.04], [6.06, 6.06, 16.04], [6.06, 4.04, 17.63], [4.04, 6.06, 18.45], [6.06, 4.04, 20.56], [4.04, 6.05, 21.36], [4.06, 4.05, 22.96], [6.01, 6.04, 22.99], [6.06, 4.03, 24.63], [4.0, 5.9, 25.59], [6.06, 8.08, 6.58], [4.04, 10.09, 7.48], [4.04, 8.07, 9.09], [6.06, 10.09, 9.09], [6.06, 8.08, 10.7], [4.04, 10.1, 11.52], [6.06, 8.08, 13.63], [4.04, 10.1, 14.45], [4.04, 8.08, 16.04], [6.06, 10.1, 16.04], [6.06, 8.08, 17.63], [4.04, 10.1, 18.45], [6.06, 8.08, 20.56], [4.03, 10.1, 21.37], [4.02, 8.06, 23.05], [6.04, 10.09, 22.97], [6.06, 8.05, 24.5], [4.04, 10.21, 25.51], [0.44, 0.76, 38.24], [0.3, 3.34, 37.63], [2.63, 2.17, 37.18], [1.91, 11.23, 36.31], [0.27, 1.15, 35.79], [3.49, 1.08, 35.01], [1.91, 3.16, 34.65], [1.09, 0.09, 33.63], [7.51, 2.12, 33.35], [2.67, 2.1, 32.32], [1.05, 4.08, 31.98], [0.23, 1.11, 31.08], [2.62, 0.08, 30.58], [1.85, 3.0, 29.62], [4.22, 2.05, 29.52], [7.53, 2.14, 28.16], [1.65, 0.71, 28.04], [1.28, 4.2, 27.48], [0.44, 6.82, 38.24], [0.3, 9.4, 37.63], [2.63, 8.23, 37.18], [1.91, 5.17, 36.31], [0.27, 7.21, 35.79], [3.49, 7.14, 35.01], [1.91, 9.22, 34.65], [1.09, 6.15, 33.63], [7.51, 8.17, 33.35], [2.7, 8.17, 32.36], [1.01, 10.14, 32.07], [0.13, 7.13, 31.11], [2.55, 6.13, 30.69], [1.83, 9.11, 29.86], [4.14, 8.09, 29.63], [7.51, 8.21, 28.65], [1.66, 7.04, 28.13], [1.19, 9.74, 27.4], [4.48, 3.79, 38.24], [4.34, 6.37, 37.63], [6.67, 5.2, 37.18], [5.95, 2.14, 36.31], [4.31, 4.18, 35.79], [7.53, 4.11, 35.01], [5.95, 6.19, 34.65], [5.13, 3.12, 33.63], [3.48, 5.14, 33.35], [6.75, 5.1, 32.37], [5.09, 7.05, 31.97], [4.21, 4.13, 31.05], [6.62, 3.16, 30.57], [5.85, 6.13, 29.38], [0.14, 5.11, 29.57], [3.49, 5.25, 28.34], [5.66, 3.87, 27.98], [5.14, 7.96, 27.38], [4.48, 9.85, 38.24], [4.34, 0.31, 37.63], [6.67, 11.26, 37.18], [5.95, 8.2, 36.31], [4.31, 10.24, 35.79], [7.53, 10.17, 35.01], [5.95, 0.13, 34.65], [5.13, 9.18, 33.63], [3.48, 11.2, 33.35], [6.72, 11.23, 32.37], [5.01, 1.05, 32.07], [4.21, 10.2, 31.08], [6.6, 9.18, 30.82], [6.03, 0.21, 29.86], [0.15, 11.07, 29.57], [3.39, 10.99, 28.2], [5.9, 10.2, 28.33], [5.25, 0.78, 27.46]], "largest_force_eV_per_A": 0.035}, "notes_on_the_results": {"warnings": ["The Fermi level has reached r²SCAN's own conduction band, whose carriers hold it back, so the barriers are less sure. The edges are read just behind the relaxed atoms.", "A negative barrier's size isn't reliable, since the edges were corrected after the charge had settled, and the k-mesh misses the band's extremum. It means that there is little or no barrier, and that the other is about the gap."]}, "run_times": ["structure search with the learned potential PET-MAD and D3 (180 atoms): 309 s on 16 vCPUs (AMD EPYC).", "r²SCAN+rVV10 potentials and edges of a bulk crystal in our DFT code (6 atoms): 9 s on 16 vCPUs (Intel Xeon).", "HSE06 band edges of a bulk crystal in our DFT code (6 atoms): 19 s on 16 vCPUs (Intel Xeon).", "r²SCAN+rVV10 relaxation of a slab in our DFT code, 3 runs (72 to 180 atoms): 44 to 510 s each on 16 vCPUs (AMD EPYC, Intel Xeon).", "r²SCAN+rVV10 single point of a slab in our DFT code (180 atoms): 375 s on 60 vCPUs (Intel Xeon).", "r²SCAN+rVV10 single point of a slab in our DFT code, 2 runs (72 to 108 atoms): 61 to 121 s each on 16 vCPUs (AMD EPYC, Intel Xeon)."]}